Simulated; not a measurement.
{"series": "The wires of TaC (rock salt) along [100]", "what_changes": "the diameter, and with it the cross-section's shape and any surplus element", "about": "These values are gathered from the members' own records, and the series may have further members that aren't given here. A pair of members is compared in the methods that have both. The methods disagree on it if two put it in opposite orders, each by more than any stated margin, and it's otherwise too close to tell if one is within that margin. Signs are counted likewise. A percentage is null where the mean size is within the margin. Agreement between methods doesn't show that they're right.", "quantities": [{"quantity": "the ballistic conductance per area along [100], in 1/(fΩ m²)", "methods_and_checks": ["Plane-wave DFT in VASP, for perfect, free-standing cuts through the crystal, relaxed in r²SCAN in their shortest repeat, and scaled to each other method's lattice. PBEsol+SOC has spin–orbit coupling. Sizes are nominal. The ballistic conductance counts the open channels at 300 K, and isn't a resistivity. It hasn't been checked against measurements."], "members": [{"member": "0.44 nm, of Ta3C3", "note": "In r²SCAN, PBEsol, RPBE and PBEsol+SOC the conductance changes by over half within 0.1 eV of the chemical potential, so a small error in the levels would move it much. In r²SCAN two starts ended in different states of the spins. ", "r²SCAN": 0.601, "PBEsol": 0.618, "RPBE": 0.603, "PBEsol+SOC": 0.607}, {"member": "0.62 nm, of Ta6C6", "r²SCAN": 1.0, "PBEsol": 1.01, "RPBE": 0.981, "PBEsol+SOC": 1.02}, {"member": "0.76 nm, of Ta9C9", "note": "In r²SCAN the chemical potential is over 0.05 eV from the self-consistent run's Fermi level, so that run's k-points or smearing may be too coarse, and the work function may be as far off.", "r²SCAN": 0.866, "PBEsol": 0.877, "RPBE": 0.857, "PBEsol+SOC": 0.872}, {"member": "1.01 nm, of Ta16C16", "r²SCAN": 0.964, "PBEsol": 0.981, "RPBE": 0.957, "PBEsol+SOC": 0.965}], "agreement": {"margin": 0.03, "all methods": {"on_each_member's_sign": {"agree": 4, "disagree": 0}, "on_each_pair's_order": {"agree": 5, "disagree": 0, "too_close_to_tell": 1}}, "PBEsol against r²SCAN": {"on_each_member's_sign": {"agree": 4, "disagree": 0}, "on_each_pair's_order": {"agree": 5, "disagree": 0, "too_close_to_tell": 1}, "mean_difference": 0.0138, "mean_absolute_difference_as_percent_of_the_mean_size": 1.6, "mean_absolute_difference_in_changes_between_members_as_percent_of_their_mean_size": 2.1}, "RPBE against r²SCAN": {"on_each_member's_sign": {"agree": 4, "disagree": 0}, "on_each_pair's_order": {"agree": 5, "disagree": 0, "too_close_to_tell": 1}, "mean_difference": -0.00825, "mean_absolute_difference_as_percent_of_the_mean_size": 1.1, "mean_absolute_difference_in_changes_between_members_as_percent_of_their_mean_size": 5.0}, "PBEsol+SOC against r²SCAN": {"on_each_member's_sign": {"agree": 4, "disagree": 0}, "on_each_pair's_order": {"agree": 6, "disagree": 0}, "mean_difference": 0.00825, "mean_absolute_difference_as_percent_of_the_mean_size": 1.0, "mean_absolute_difference_in_changes_between_members_as_percent_of_their_mean_size": 4.4}}}, {"quantity": "the excess energy over the bulk and any surplus element, for the nominal surface, in J/m²", "methods_and_checks": ["Plane-wave DFT in VASP, for perfect, free-standing cuts through the crystal, relaxed in r²SCAN in their shortest repeat, and scaled to each other method's lattice. PBEsol+SOC has spin–orbit coupling. Sizes are nominal. The ballistic conductance counts the open channels at 300 K, and isn't a resistivity. It hasn't been checked against measurements."], "members": [{"member": "0.44 nm, of Ta3C3", "note": "In r²SCAN, PBEsol, RPBE and PBEsol+SOC the conductance changes by over half within 0.1 eV of the chemical potential, so a small error in the levels would move it much. In r²SCAN two starts ended in different states of the spins. ", "r²SCAN": 3.21, "PBEsol": 3.46, "RPBE": 2.78}, {"member": "0.62 nm, of Ta6C6", "r²SCAN": 2.45, "PBEsol": 2.67, "RPBE": 2.07}, {"member": "0.76 nm, of Ta9C9", "note": "In r²SCAN the chemical potential is over 0.05 eV from the self-consistent run's Fermi level, so that run's k-points or smearing may be too coarse, and the work function may be as far off.", "r²SCAN": 2.21, "PBEsol": 2.41, "RPBE": 1.84}, {"member": "1.01 nm, of Ta16C16", "r²SCAN": 2.13, "PBEsol": 2.33, "RPBE": 1.78}], "agreement": {"margin": 0.03, "all methods": {"on_each_member's_sign": {"agree": 4, "disagree": 0}, "on_each_pair's_order": {"agree": 6, "disagree": 0}}, "PBEsol against r²SCAN": {"on_each_member's_sign": {"agree": 4, "disagree": 0}, "on_each_pair's_order": {"agree": 6, "disagree": 0}, "mean_difference": 0.218, "mean_absolute_difference_as_percent_of_the_mean_size": 8.7, "mean_absolute_difference_in_changes_between_members_as_percent_of_their_mean_size": 4.9}, "RPBE against r²SCAN": {"on_each_member's_sign": {"agree": 4, "disagree": 0}, "on_each_pair's_order": {"agree": 6, "disagree": 0}, "mean_difference": -0.383, "mean_absolute_difference_as_percent_of_the_mean_size": 15.3, "mean_absolute_difference_in_changes_between_members_as_percent_of_their_mean_size": 7.2}}}]}